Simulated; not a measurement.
{"formula": "BaAgIn2Ga", "space_group": "I4mm", "property": "plasma frequency and Fermi velocity", "method": {"name": "r²SCAN", "program": "The DFT code and BoltzTraP2 26.3.1", "known_error": "In our tests on 28 metals, its plasma frequencies missed the measured ones by 13% in the median and were mostly too high, most of all in the magnets Fe and FeSn, at 1.7 and 2.6 times the measured."}, "notes": ["BoltzTraP2 interpolated the bands from 153 irreducible k-points. The sums over the Fermi surface are at 300 K, without spin–orbit coupling. The plasma frequency is Drude's, unscreened. All electrons are taken to have one mean free path λ, which isn't calculated. Correlations that make electrons heavier are left out."], "values": {"plasma_frequency_eV": 5.19, "rms_fermi_velocity_1e5_m_per_s": 8.55, "resistivity_times_mean_free_path_1e-16_ohm_m2": 16.0, "lowest_plasma_frequency_eV": 4.57, "highest_plasma_frequency_eV": 5.48, "resistivity_times_mean_free_path_along_best_axis_1e-16_ohm_m2": 14.2, "resistivity_times_mean_free_path_along_worst_axis_1e-16_ohm_m2": 21.2}, "structure": {"cell": {"a": 4.657, "c": 12.05}, "sites": [["Ba", "2a", 0, 0, 0], ["Ag", "2a", 0, 0, 0.3873], ["In", "4b", 0, 0.5, 0.2481], ["Ga", "2a", 0, 0, 0.6064]], "relaxed_in": "r²SCAN", "starting_structure": "a guess, made by putting other elements into another crystal's structure, and relaxing or resizing it with learned potentials"}, "ground_state": {"method": "r²SCAN", "program": "dft", "energy_above_hull_meV_per_atom": 0, "magnetic_order": "none"}, "notes_on_the_results": {"notes": ["The plasma frequency is 5.48 eV in the ab plane and 4.57 along c, with a root mean square of 5.19. On their own k-mesh, these sums have 0.37 states per eV and atom at the Fermi level.", "The resistivity times λ is 14.2 × 10⁻¹⁶ Ω m² in the ab plane and 21.2 along c, with a harmonic mean of 16.0."]}, "run_times": {"this_property": ["r²SCAN single point with band energies, 3 runs (5 atoms, 400 k-points): from 17 s (bands at 65 k-points) to 44 s (bands at 320 k-points) on 4 vCPUs (AMD EPYC), summing to 88 s.", "BoltzTraP2, band interpolation and Boltzmann transport, 2 runs (5 atoms, 3 bands): 7 s (65 irreducible k-points) and 7 s (153 irreducible k-points) on 4 vCPUs (AMD EPYC).", "Together these used 6.8 vCPU-minutes."]}}